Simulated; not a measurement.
{"material": "F-43m ZnS(100) on Cm AlGa₃N₄(010) [wurtzite (11-20)]", "family": "junctions of semiconductors and insulators", "design": {"substrate": "AlGa3N4", "film": "ZnS", "fit": 1}, "method": "One abrupt interface between two stoichiometric slabs in vacuum, at 0 K, with the film strained to the substrate. Indices are on the axes of each space group's standard setting. Each crystal was relaxed beforehand in r²SCAN+rVV10 in VASP. The learned potential PET-MAD ranked its faces and endings, and with D3 chose the arrangement, and but for magnetic metals and some other magnets set the film's thinning and inner displacements and each slab's far face, which DFT holds as they are. r²SCAN+rVV10 in our DFT code (PAW, 480 eV, dipole correction) relaxed up to 6 Å on each side of the interface, and the same atoms of each slab alone, for up to three pairs of endings. The values are those of the pair with the highest work of separation less the cost of its two cuts, which is the potential's less what the bare slabs gain in DFT. Band edges are those of the unstrained bulk crystals in HSE06, plus any spin–orbit shift from r²SCAN in VASP, lined up by the atoms' potentials in each slab's middle, and followed to the interface along any field there.", "check_against_measurements": {"summary": "The valence offsets were compared with published measurements on 103 pairs, whatever face was measured, and the conduction offsets on 40, many of them derived from measured gaps. They were 0.91 and 0.93 eV off (root mean square). Half of the valence offsets were within 0.38 eV, but 19 missed by over 1 eV, and the worst by 3.9 eV. Sorted afterwards, those with a face that is said to be made neutral by a partly filled plane, or with a warning of a field, did no better than predicting no change, and those with a gap of over 6 eV were about 1.2 eV off. The work and the dipole are unchecked. About a fifth of the library was added after this comparison: most of its magnets, ordered alloys and semimetals, every crystal of over 24 atoms, and those with Pr, Nd or a noble gas.", "properties": {"valence offset": {"bar": "missed, with a mean error in a change of 0.92 eV, against a bar of 0.35 and 1.76 for predicting no change", "least_change_taken_as_resolved": "0.95 eV"}, "conduction offset": {"bar": "missed, with a mean error in a change of 0.70 eV, against a bar of 0.35 and 1.42 for predicting no change", "least_change_taken_as_resolved": "0.95 eV"}}}, "known_limit": "Our DFT code often warns that a k-mesh, which is shifted off Γ, lacks the crystal's symmetry. For 107 bulk crystals with that warning, the HSE06 gaps were within 0.1 eV of VASP's. Its effect on the slabs is untested.", "warnings": ["AlGa₃N₄ is a small ordered cell, which stands for a crystal whose mixed atoms are usually disordered. Its gap and band edges may differ from a random one's by a few tenths of an eV.", "Nothing tests how far the two crystals would react in time, or whether this interface could be grown. Other faces, endings or oxygen contents can give very different values."], "caution": "Some of these results are doubtful; see the notes after them.", "substrate": {"formula": "AlGa3N4", "space_group": "Cm", "lattice_lengths_A": [11.642, 3.161, 5.475], "face": "(010)", "cells_in_the_ending": 1, "outer_planes_before_relaxing": "AlGa₃N₄, AlGa₃N₄ at 1.6 Å", "on_the_relaxed_bare_face": "each element's outermost atom lies at a depth of 0.0 Å for N, 0.2 Å for Ga and 0.3 Å for Al", "hse06_gap_eV": 3.73, "r2scan_rvv10_gap_without_spin_orbit_coupling_eV": 2.87, "spin_orbit_coupling_included": true, "bare_ionisation_energy_eV": 6.68, "bare_electron_affinity_eV": 2.95}, "film": {"formula": "ZnS", "space_group": "F-43m", "lattice_lengths_A": [5.37, 5.37, 5.37], "face": "(100)", "cells_in_the_ending": 2, "outer_planes_before_relaxing": "Zn, S₂ at 1.3 Å, Zn₂ at 2.7 Å", "on_the_relaxed_bare_face": "each element's outermost atom lies at a depth of 0.0 Å for Zn and 0.2 Å for S", "note": "The lattice lengths are the unstrained crystal's, and the bare levels the strained film's.", "hse06_gap_eV": 3.4, "r2scan_rvv10_gap_without_spin_orbit_coupling_eV": 2.7, "spin_orbit_coupling_included": true, "bare_ionisation_energy_eV": 6.27, "bare_electron_affinity_eV": 2.87}, "fit": "4 cells of ZnS(100) on 1 of AlGa₃N₄(010), with [010] along [001], in 56.3 Å² and 152 atoms; the film is strained by +1.9% and −4.3% in the plane and +1.7% along its normal", "values": {"valence_offset_eV": -0.19, "conduction_offset_eV": -0.52, "work_of_separation_J_per_m2": 1.67, "shortest_distance_across_A": 1.92, "interface_dipole_eV": -0.6, "alignment": "staggered (type II), with the lower conduction edge in ZnS and the higher valence edge in AlGa₃N₄"}, "standard_errors": {}, "definitions": {"valence_offset_eV": "The film's valence edge less the substrate's.", "conduction_offset_eV": "The film's conduction edge less the substrate's.", "work_of_separation_J_per_m2": "The energy to part the interface into two relaxed slabs, with the film still strained.", "shortest_distance_across_A": "The shortest distance between an atom of the substrate and one of the film.", "interface_dipole_eV": "How far joining raises the film's levels against the substrate's, from where a common vacuum level puts them."}, "search": ["the learned potential PET-MAD, with D3's dispersion, relaxed 32 placings of 2 pairs of endings, and has a work of separation of 1.71 J/m² for this one", "AlGa₃N₄ ends, before relaxing and in one cell of its face, in AlGa₃N₄, AlGa₃N₄ at 1.6 Å", "ZnS(100) is made neutral by a partly filled outer plane, and ends, before relaxing and in 2 cells of its face, in Zn, S₂ at 1.3 Å, Zn₂ at 2.7 Å", "AlGa₃N₄'s indices are on its ordered cell's axes, and its (010) is the (11-20) face of its parent wurtzite"], "other_endings": ["in the same DFT with ZnS ending in S, Zn₂ at 1.3 Å, S₂ at 2.7 Å, which ranks 0.79 J/m² behind: valence offset +0.87 eV, conduction offset +0.54 eV, dipole +2.27 eV and work of separation 1.16 J/m², with a bare ionisation energy of 8.09 eV for ZnS and Zn–N nearest across (its joined cell's furthest atom, of S, moved 1.48 Å; less sure, for a rearranged joined cell)"], "bonding": "shortest distance across 1.92 Å (Zn–N, the film's atom first); contacts within 1.17 times their covalent radii and 0.7 Å of both atoms' shortest: Zn–N 3.6 per nm² at 1.92 Å, S–Al 1.8 per nm² at 2.41 Å, S–Ga 5.3 per nm² at 2.43–2.50 Å", "structure": {"cell_A": [[5.475, 0.0, 0.0], [0.001, 10.274, 0.0], [0.0, 0.0, 50.4]], "symbols": "Ga Ga Ga Al N N N N Ga Ga Ga Al N N N N Ga Ga Ga Al N N N N Ga Ga Ga Al N N N N Ga Ga Ga Al N N N N Ga Ga Ga Al N N N N Ga Ga Ga Al N N N N Ga Ga Ga Al N N N N Ga Ga Ga Al N N N N Ga Ga Ga Al N N N N Ga Ga Ga Al N N N N Ga Ga Ga Al N N N N Zn S S Zn Zn S S Zn Zn S S Zn Zn S S Zn Zn S S Zn Zn S S Zn Zn S S Zn Zn S S Zn Zn S S Zn Zn S S Zn Zn S S Zn Zn S S Zn Zn S S Zn Zn S S Zn", "substrate_atoms": 96, "positions_from_the_learned_potential_A": [[2.54, 5.03, 7.33], [1.08, 2.45, 7.35], [2.56, 10.17, 7.33], [1.09, 7.61, 7.36], [2.76, 3.22, 7.19], [0.88, 0.65, 7.08], [2.71, 8.36, 7.14], [0.9, 5.85, 7.12], [5.45, 0.0, 8.65], [3.67, 7.72, 8.66], [5.46, 5.15, 8.65], [3.66, 2.59, 8.68], [0.04, 8.32, 8.72], [3.65, 5.78, 8.69], [5.44, 3.2, 8.7], [3.65, 0.69, 8.69], [2.73, 5.14, 10.3], [0.92, 2.58, 10.31], [2.74, 0.01, 10.31], [0.92, 7.72, 10.31], [2.78, 3.17, 10.29], [0.9, 0.63, 10.27], [2.71, 8.34, 10.28], [0.91, 5.81, 10.28], [5.48, 10.27, 11.86], [3.65, 7.72, 11.86], [0.01, 5.16, 11.86], [3.65, 2.59, 11.86], [0.04, 8.31, 11.86], [3.65, 5.77, 11.86], [5.44, 3.21, 11.86], [3.66, 0.69, 11.86], [2.74, 5.14, 13.44], [0.91, 2.58, 13.44], [2.75, 0.02, 13.44], [0.92, 7.72, 13.44], [2.78, 3.17, 13.44], [0.91, 0.64, 13.44], [2.7, 8.34, 13.44], [0.92, 5.83, 13.44], [5.48, 10.27, 15.03], [3.65, 7.72, 15.03], [0.01, 5.16, 15.03], [3.65, 2.59, 15.03], [0.04, 8.31, 15.03], [3.65, 5.77, 15.03], [5.44, 3.21, 15.03], [3.66, 0.69, 15.03], [2.74, 5.14, 16.61], [0.91, 2.58, 16.61], [2.75, 0.02, 16.61], [0.92, 7.72, 16.61], [2.78, 3.17, 16.61], [0.91, 0.64, 16.61], [2.7, 8.34, 16.61], [0.92, 5.83, 16.61], [5.48, 10.27, 18.19], [3.65, 7.72, 18.19], [0.01, 5.16, 18.19], [3.65, 2.59, 18.19], [0.04, 8.31, 18.19], [3.65, 5.77, 18.19], [5.44, 3.21, 18.19], [3.66, 0.69, 18.19], [2.73, 5.14, 19.76], [0.92, 2.58, 19.76], [2.74, 0.02, 19.76], [0.92, 7.72, 19.76], [2.78, 3.18, 19.77], [0.91, 0.64, 19.77], [2.71, 8.34, 19.77], [0.92, 5.82, 19.77], [5.46, 10.27, 21.34], [3.66, 7.73, 21.35], [5.47, 5.15, 21.33], [3.66, 2.59, 21.34], [0.05, 8.32, 21.32], [3.64, 5.78, 21.34], [5.45, 3.2, 21.32], [3.65, 0.69, 21.34], [2.69, 5.13, 22.9], [0.92, 2.61, 22.94], [2.7, 0.01, 22.89], [0.91, 7.74, 22.93], [2.78, 3.18, 22.94], [0.89, 0.66, 22.94], [2.7, 8.34, 22.95], [0.89, 5.84, 22.94], [5.34, 10.22, 24.4], [3.78, 7.68, 24.44], [5.35, 5.08, 24.4], [3.78, 2.54, 24.43], [0.02, 8.38, 24.38], [3.57, 5.78, 24.5], [5.45, 3.24, 24.44], [3.58, 0.7, 24.48], [1.94, 7.01, 43.32], [0.42, 5.55, 43.1], [3.45, 3.33, 43.1], [4.67, 7.01, 41.71], [1.93, 4.44, 41.67], [3.3, 5.74, 40.32], [0.57, 3.13, 40.32], [1.94, 7.0, 38.94], [4.67, 4.43, 38.96], [0.57, 5.72, 37.6], [3.3, 3.15, 37.6], [4.67, 1.87, 36.23], [1.93, 4.43, 36.23], [3.3, 5.72, 34.87], [0.57, 3.15, 34.87], [1.94, 7.0, 33.5], [4.67, 4.43, 33.5], [0.57, 5.72, 32.14], [3.3, 3.15, 32.14], [4.65, 1.84, 30.78], [1.96, 4.46, 30.78], [3.32, 5.7, 29.35], [0.56, 3.16, 29.47], [1.9, 1.94, 28.1], [4.78, 4.38, 27.99], [0.52, 5.84, 26.67], [3.28, 3.13, 26.7], [2.49, 5.09, 25.92], [1.94, 1.87, 43.32], [0.42, 0.41, 43.1], [3.45, 8.46, 43.1], [4.67, 1.87, 41.71], [1.93, 9.57, 41.67], [3.3, 0.6, 40.32], [0.57, 8.27, 40.32], [1.93, 1.87, 38.94], [4.67, 9.57, 38.96], [0.57, 0.58, 37.6], [3.3, 8.29, 37.6], [4.67, 7.0, 36.23], [1.94, 9.57, 36.23], [3.3, 0.58, 34.87], [0.57, 8.29, 34.87], [1.93, 1.87, 33.5], [4.67, 9.57, 33.5], [0.57, 0.58, 32.14], [3.3, 8.29, 32.14], [4.64, 6.97, 30.78], [1.97, 9.6, 30.78], [3.32, 0.57, 29.35], [0.56, 8.3, 29.48], [1.89, 7.08, 28.1], [4.79, 9.53, 28.01], [0.53, 0.69, 26.67], [3.29, 8.29, 26.74], [2.52, 10.24, 25.9]], "relaxed_positions_A": [[2.54, 5.03, 7.33], [1.08, 2.45, 7.35], [2.56, 10.17, 7.33], [1.09, 7.61, 7.36], [2.76, 3.22, 7.19], [0.88, 0.65, 7.08], [2.71, 8.36, 7.14], [0.9, 5.85, 7.12], [5.45, 0.0, 8.65], [3.67, 7.72, 8.66], [5.46, 5.15, 8.65], [3.66, 2.59, 8.68], [0.04, 8.32, 8.72], [3.65, 5.78, 8.69], [5.44, 3.2, 8.7], [3.65, 0.69, 8.69], [2.73, 5.14, 10.3], [0.92, 2.58, 10.31], [2.74, 0.01, 10.31], [0.92, 7.72, 10.31], [2.78, 3.17, 10.29], [0.9, 0.63, 10.27], [2.71, 8.34, 10.28], [0.91, 5.81, 10.28], [5.48, 10.27, 11.86], [3.65, 7.72, 11.86], [0.01, 5.16, 11.86], [3.65, 2.59, 11.86], [0.04, 8.31, 11.86], [3.65, 5.77, 11.86], [5.44, 3.21, 11.86], [3.66, 0.69, 11.86], [2.74, 5.14, 13.44], [0.91, 2.58, 13.44], [2.75, 0.02, 13.44], [0.92, 7.72, 13.44], [2.78, 3.17, 13.44], [0.91, 0.64, 13.44], [2.7, 8.34, 13.44], [0.92, 5.83, 13.44], [5.48, 10.27, 15.03], [3.65, 7.72, 15.03], [0.01, 5.16, 15.03], [3.65, 2.59, 15.03], [0.04, 8.31, 15.03], [3.65, 5.77, 15.03], [5.44, 3.21, 15.03], [3.66, 0.69, 15.03], [2.74, 5.14, 16.61], [0.91, 2.58, 16.61], [2.75, 0.02, 16.61], [0.92, 7.72, 16.61], [2.78, 3.17, 16.61], [0.91, 0.64, 16.61], [2.7, 8.34, 16.61], [0.92, 5.83, 16.61], [5.48, 10.27, 18.19], [3.65, 7.72, 18.19], [0.01, 5.16, 18.19], [3.65, 2.59, 18.19], [0.04, 8.31, 18.19], [3.65, 5.77, 18.19], [5.44, 3.21, 18.19], [3.66, 0.69, 18.19], [2.73, 5.14, 19.76], [0.92, 2.58, 19.76], [2.74, 0.02, 19.76], [0.92, 7.72, 19.76], [2.78, 3.18, 19.77], [0.91, 0.64, 19.77], [2.71, 8.34, 19.77], [0.92, 5.82, 19.77], [5.46, 10.27, 21.34], [3.66, 7.73, 21.35], [5.47, 5.15, 21.33], [3.66, 2.59, 21.34], [0.04, 8.32, 21.31], [3.64, 5.78, 21.35], [5.45, 3.21, 21.32], [3.64, 0.69, 21.34], [2.69, 5.13, 22.9], [0.92, 2.6, 22.94], [2.7, 0.01, 22.9], [0.91, 7.74, 22.93], [2.78, 3.18, 22.94], [0.88, 0.66, 22.94], [2.7, 8.34, 22.95], [0.88, 5.84, 22.94], [5.34, 10.22, 24.4], [3.77, 7.67, 24.45], [5.35, 5.08, 24.4], [3.78, 2.54, 24.44], [0.01, 8.38, 24.37], [3.56, 5.78, 24.5], [5.45, 3.24, 24.43], [3.58, 0.7, 24.49], [1.94, 7.01, 43.34], [0.43, 5.55, 43.12], [3.46, 3.33, 43.12], [4.68, 7.01, 41.74], [1.94, 4.44, 41.69], [3.3, 5.74, 40.34], [0.58, 3.13, 40.34], [1.94, 7.0, 38.96], [4.68, 4.43, 38.98], [0.57, 5.72, 37.62], [3.31, 3.15, 37.62], [4.68, 1.87, 36.25], [1.94, 4.43, 36.25], [3.31, 5.72, 34.89], [0.57, 3.15, 34.89], [1.94, 7.0, 33.53], [4.68, 4.43, 33.53], [0.57, 5.72, 32.16], [3.31, 3.15, 32.16], [4.65, 1.84, 30.8], [1.97, 4.46, 30.8], [3.33, 5.7, 29.37], [0.56, 3.16, 29.49], [1.9, 1.94, 28.12], [4.79, 4.38, 28.0], [0.52, 5.84, 26.69], [3.29, 3.13, 26.72], [2.49, 5.08, 25.93], [1.94, 1.87, 43.34], [0.43, 0.41, 43.12], [3.46, 8.46, 43.12], [4.68, 1.87, 41.74], [1.94, 9.57, 41.69], [3.3, 0.6, 40.34], [0.58, 8.27, 40.34], [1.94, 1.87, 38.96], [4.68, 9.57, 38.98], [0.57, 0.58, 37.62], [3.31, 8.29, 37.62], [4.68, 7.0, 36.25], [1.94, 9.57, 36.25], [3.31, 0.58, 34.89], [0.57, 8.29, 34.89], [1.94, 1.87, 33.53], [4.68, 9.57, 33.53], [0.57, 0.58, 32.16], [3.31, 8.29, 32.16], [4.64, 6.97, 30.8], [1.97, 9.6, 30.8], [3.33, 0.57, 29.38], [0.56, 8.3, 29.51], [1.9, 7.08, 28.13], [4.8, 9.52, 28.02], [0.53, 0.69, 26.69], [3.29, 8.28, 26.76], [2.52, 10.23, 25.91]], "largest_force_eV_per_A": 0.01}, "notes_on_the_results": {"warnings": ["ZnS's bare levels, and so the dipole, are those of its partly filled plane, and may be far from a real surface's. So may the line-up, where the crystals hardly bond."]}, "run_times": ["structure search with the learned potential PET-MAD and D3 (152 atoms): 456 s on 16 vCPUs (AMD EPYC).", "r²SCAN+rVV10 potentials and edges of a bulk crystal in our DFT code, 2 runs (2 to 8 atoms): 4 to 8 s each on 16 vCPUs (AMD EPYC, Intel Xeon).", "HSE06 band edges of a bulk crystal in our DFT code, 2 runs (2 to 8 atoms): 9 to 14 s each on 16 vCPUs (Intel Xeon).", "r²SCAN+rVV10 relaxation of a slab in our DFT code, 5 runs (56 to 152 atoms): 24 to 544 s each on 16 vCPUs (AMD EPYC).", "r²SCAN+rVV10 single point of a slab in our DFT code, 5 runs (56 to 152 atoms): 18 to 180 s each on 16 vCPUs (AMD EPYC)."]}